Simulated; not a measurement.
{"formula": "FrGa(SO4)2", "space_group": "P-3", "property": "Bader charges", "method": {"name": "r²SCAN, with Bader's analysis of the density", "program": "our DFT code", "known_error": "In our tests on over 100 crystals, our DFT code's and VASP's mean charges of an element differed by 0.01 e in the median, and by about 0.3 e at most, in perchlorates, where our DFT code's match a calculation with all the electrons."}, "notes": ["A Bader charge is not an oxidation state: in a salt it's usually smaller, and in an alloy it also counts how the atoms share the space.", "Our own script averages the atoms' charges, and gives any maximum of the density on a bond between two like atoms of a non-metal or metalloid to those atoms.", "The values leave out spin–orbit coupling.", "The remaining notes are on the crystal's structure and ground state.", "Rough estimates, from structures that learned potentials relaxed, put some other structures of this formula higher, and DFT didn't calculate them.", "Nearly all the compounds of Fr from which the hull is built are copies of like elements' compounds, so a missing competing phase is likelier than usual.", "The gap in r²SCAN is typically 20 to 30% too narrow, by our tests."], "structure": {"cell": {"a": 4.821, "c": 9.147}, "sites": [["Fr", "1a", 0, 0, 0], ["Ga", "1b", 0, 0, 0.5], ["S", "2d", "1/3", "2/3", 0.3198], ["O", "2d", "1/3", "2/3", 0.1609], ["O", "6g", 0.0666, 0.3563, 0.3736]], "relaxed_in": "r²SCAN", "starting_structure": "a guess, made by putting other elements into another crystal's structure, with its cell estimated from like compounds, by learned potentials and a fit to DFT's volumes"}, "values": {"mean_charges_e": {"Fr": 0.95, "Ga": 2.16, "S": 4.11, "O": -1.42}, "mean_basin_volumes_Å3": {"Fr": 40.9, "Ga": 6.7, "S": 3.5, "O": 15.3}}, "ground_state": {"method": "r²SCAN", "program": "our DFT code", "energy_above_hull_meV_per_atom": 0, "magnetic_order": "none"}, "notes_on_the_results": {"notes": ["The basins leave out 4% of the cell, where the density is under 0.001 electrons per bohr³."]}, "run_times": {"this_property": ["Our DFT code, r²SCAN single point with Bader charges (12 atoms, 243 k-points): 30 s on 4 vCPUs (Intel Xeon)."]}}